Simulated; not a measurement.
{"subject": "Segregation of H to the (10-11)[1-210] symmetric tilt boundary of Ru (hcp)", "series": ["Guests at the (10-11)[1-210] symmetric tilt boundary of Ru (hcp), in which the guest changes", "H at the grain boundaries of Ru (hcp), in which the boundary changes", "H at the (10-11)[1-210] symmetric tilt boundary of hcp metals, in which the host changes"], "method": "Plane-wave PAW r²SCAN, at a cutoff of 510 eV, with no spin–orbit coupling, zero-point energy or entropy. The periodic cell has 140 sites and one guest for every 0.66 nm² of the boundary, 8.3 Å from its images. Its size is fixed, and its second boundary, whose atoms are held, is 14.4 Å away. The learned potential PET-MAD proposed forms at the boundary from 47 starts. r²SCAN relaxed 7 of those forms, mostly the likeliest to be lowest. The perfect crystal, in a cell of 96 sites, was searched likewise. The starts had the guest both on sites and in holes, and an atom that it replaces goes to the perfect crystal. A guest beside a vacancy wasn't tried, and a large one may lie lower there. Relaxations ran to 0.015 eV/Å, looser than the program's default, on 6 k-points with a Gaussian smearing of 0.25 eV. Each energy is a single point on 29 k-points, at a smearing of 0.15 eV, with a search for lower electronic states, extrapolated to no smearing. In those the program solves a few k-points and interpolates to the rest, which isn't its default, and the search's trials take a coarser mesh. The other cells' meshes are about as dense. The other methods are such single points on r²SCAN's lowest structures, scaled to their own volume of Ru: PBEsol (480 eV, lengths × 0.9954) and RPBE (480 eV, lengths × 1.0116). Neighbours are an element's atoms up to 1.25 times as far as its nearest. A segregation energy is a form's energy less that of the guest's lowest form in the perfect crystal, so a negative one means that the boundary binds it. Whether the guest would dissolve or precipitate isn't tested.", "known_errors": "In our tests on 14 cases in metals, twice the area moved the lowest segregation energy by 0.04 eV on average (6% of the mean size, and at most 0.20 eV), and the change in the work of separation by 0.05 eV on average (5% of the mean size, and at most 0.39 eV). Harder searches on other potentials found a form over 0.05 eV lower, in the bulk or at the boundary, in none of 40 random cases, and on the faces in 1 of 40.", "lab_check": "This sort missed its lab check, of segregation energies in metals. Differences between guests' enthalpies in one metal were off by 0.43 eV, or 139% of their measured size. The median of three of our higher-energy boundaries stood for a polycrystal. Ours is the lowest site's energy at 0 K, while a measurement is made hot, and averages over many sites.", "clean_boundary": {"method": "r²SCAN", "crystal": "hcp", "disorientation_deg": 57.59, "energy_J_m2": 0.591, "excess_volume_A": 0.06, "work_of_separation_J_m2": 5.73, "roomiest_hole_radius_A": 1.89, "roomiest_hole_radius_in_the_bulk_A": 1.89, "repeat_in_coincidence_cells": 1, "found_by": "A search of 1,969 trials on interatomic potentials, ranked by the learned PET-MAD, varied the grains' slide, the boundary's number of atoms and its repeat, at the crystal's composition. r²SCAN relaxed the lowest candidates, and this is the lowest of those that ended soundly, or the simplest that ties with it."}, "in_the_perfect_crystal": [{"form": "interstitial", "r²SCAN": {"nearest_site_of_the_clean_cell_A": 1.89, "guest_to_neighbours_A": {"Ru": [1.93, 1.93, 1.93, 1.93, 1.93, 1.93]}, "guest_Voronoi_volume_A3": 7.2, "largest_move_of_the_host_A": 0.04, "guest_Bader_charge_e": -0.23}}, {"form": "interstitial", "r²SCAN": {"nearest_site_of_the_clean_cell_A": 1.63, "guest_to_neighbours_A": {"Ru": [1.73, 1.73, 1.74, 1.74]}, "guest_Voronoi_volume_A3": 8.0, "largest_move_of_the_host_A": 0.1, "guest_Bader_charge_e": -0.28, "above_the_lowest_eV": 0.48}}], "at_the_boundary": [{"form": "interstitial, 1.9 Å from the plane", "such_places_per_nm2": 15.21, "r²SCAN": {"nearest_site_of_the_clean_cell_A": 1.86, "guest_to_neighbours_A": {"Ru": [1.92, 1.92, 1.94, 1.94, 1.94, 2.15]}, "guest_Voronoi_volume_A3": 7.7, "largest_move_of_the_host_A": 0.07, "guest_Bader_charge_e": -0.23, "segregation_energy_eV": -0.06}}, {"form": "interstitial, 3.1 Å from the plane", "such_places_per_nm2": 15.21, "r²SCAN": {"nearest_site_of_the_clean_cell_A": 1.87, "guest_to_neighbours_A": {"Ru": [1.93, 1.93, 1.93, 1.95, 1.96, 1.96]}, "guest_Voronoi_volume_A3": 7.3, "largest_move_of_the_host_A": 0.05, "guest_Bader_charge_e": -0.23, "segregation_energy_eV": -0.01}}, {"form": "interstitial, on the plane", "such_places_per_nm2": 7.6, "r²SCAN": {"nearest_site_of_the_clean_cell_A": 1.83, "guest_to_neighbours_A": {"Ru": [1.9, 1.9, 1.94, 1.94, 1.95, 1.95]}, "guest_Voronoi_volume_A3": 7.2, "largest_move_of_the_host_A": 0.06, "guest_Bader_charge_e": -0.23, "segregation_energy_eV": 0.02}}, {"form": "interstitial, 1.1 Å from the plane", "such_places_per_nm2": 15.21, "r²SCAN": {"nearest_site_of_the_clean_cell_A": 1.83, "guest_to_neighbours_A": {"Ru": [1.88, 1.88, 1.88, 1.93, 1.94, 2.16]}, "guest_Voronoi_volume_A3": 7.5, "largest_move_of_the_host_A": 0.07, "guest_Bader_charge_e": -0.23, "segregation_energy_eV": 0.04}}, {"form": "interstitial, 1.0 Å from the plane", "such_places_per_nm2": 15.21, "r²SCAN": {"nearest_site_of_the_clean_cell_A": 1.68, "guest_to_neighbours_A": {"Ru": [1.79, 1.8, 1.8, 1.8]}, "guest_Voronoi_volume_A3": 8.5, "largest_move_of_the_host_A": 0.13, "guest_Bader_charge_e": -0.28, "segregation_energy_eV": 0.11}}, {"form": "interstitial, 3.5 Å from the plane", "such_places_per_nm2": 15.21, "r²SCAN": {"nearest_site_of_the_clean_cell_A": 1.62, "guest_to_neighbours_A": {"Ru": [1.73, 1.74, 1.75, 1.75]}, "guest_Voronoi_volume_A3": 8.0, "largest_move_of_the_host_A": 0.12, "guest_Bader_charge_e": -0.28, "segregation_energy_eV": 0.43}}], "lowest_form": {"segregation_energy_eV": {"r²SCAN": -0.06, "PBEsol": -0.07, "RPBE": -0.06}, "agreement": "The methods agree on the sign. In r²SCAN, PBEsol and RPBE the boundary binds the guest. They span 0.01 eV, or 14% of the largest."}, "cohesion": {"method": "The cell is parted at the weakest cut that was found for the clean boundary (others may be as weak) by 13 Å of vacuum, with a dipole correction, and relaxed. The change in the work of separation is the guest's energy on the faces less that in its lowest form at the boundary (Rice and Wang's measure), so a positive one strengthens it and a negative one embrittles it. This is ideal brittle parting, with no plasticity, and it matters only as far as the guest gathers there. r²SCAN relaxed 5 of the potential's forms on the faces.", "lab_check": "This sort passed its lab check, of the sign of a guest's effect on cohesion in metals. Most of those measurements are loose, and the size of the change is unchecked.", "with_the_guest_in_its_lowest_form_on_or_just_under_either_face": {"form": "added, 1.0 Å beyond the outermost plane of a face", "r²SCAN": {"guest_to_neighbours_A": {"Ru": [1.85, 1.91, 1.91]}, "largest_move_of_the_host_A": 0.04, "guest_Bader_charge_e": -0.29, "change_in_work_function_eV": 0.02, "segregation_energy_eV": -1.02}, "change_in_work_of_separation_eV_per_guest": {"r²SCAN": -0.96, "PBEsol": -0.89, "RPBE": -0.88}, "at_this_coverage": {"r²SCAN": {"J_m2": -0.23, "percent_of_the_clean_work": -4.1}}, "agreement": "The methods agree on the sign. In r²SCAN, PBEsol and RPBE it lowers the work of separation of the boundary. They span 0.08 eV, or 8% of the largest."}, "with_the_guest_left_where_that_cut_finds_it": "the same form"}, "structure": {"about": "The lowest form at the boundary, relaxed in r²SCAN, in Å, from the guest outwards. The boundary is normal to z.", "cell": [[6.76, -4.863, 0.0], [6.76, 4.863, 0.0], [0.0, 0.0, 28.861]], "atoms": "H 0.00 0.00 0.00; Ru -1.38 -1.27 -0.43; Ru 1.38 -1.27 -0.43; Ru 0.00 -0.09 1.93; Ru 1.38 1.37 -0.03; Ru -1.38 1.37 -0.03; Ru 0.00 0.25 -2.14; Ru 0.00 2.53 1.87; Ru 1.35 -2.34 1.87; Ru -1.36 -2.34 1.87; Ru 2.71 -0.09 1.88; Ru -2.71 -0.09 1.88; Ru 0.00 -2.37 -2.44; Ru 2.71 0.25 -2.12; Ru -2.71 0.25 -2.12; Ru 0.00 -3.53 -0.02; Ru 0.00 3.63 -0.41; Ru -1.35 2.50 -2.44; Ru 1.36 2.50 -2.44; Ru 2.71 2.53 1.87; Ru -2.71 2.53 1.87; Ru 1.35 1.34 3.76; Ru -1.36 1.34 3.76; Ru -4.05 -1.24 -0.42; Ru 4.05 -1.24 -0.42; Ru 4.05 1.33 -0.02; Ru -4.06 1.33 -0.02; Ru -2.70 -2.37 -2.44; Ru 2.71 -2.37 -2.44; Ru -1.35 -0.88 -4.16; Ru 1.35 -0.88 -4.16; Ru 1.35 -1.24 4.14; Ru -1.35 -1.24 4.14; Ru 0.00 1.36 -4.51; Ru 0.00 -3.52 3.75; Ru -2.70 1.36 -4.51; Ru 2.71 1.36 -4.51; Ru 0.00 3.63 4.15; Ru 4.06 1.34 3.75; Ru -4.06 1.34 3.75; Ru 5.41 -0.09 1.86; Ru -5.41 -0.09 1.86; Ru 0.00 3.98 -4.16; Ru 5.41 0.25 -2.12; Ru -5.41 0.25 -2.12; Ru 0.00 0.25 5.84; Ru -1.35 -3.50 -4.51; Ru 1.35 -3.50 -4.51; Ru -4.06 -0.88 -4.16; Ru 4.06 -0.88 -4.16; Ru -4.06 -1.23 4.14; Ru 4.06 -1.23 4.14; Ru 2.70 0.25 5.84; Ru -2.70 0.25 5.84; Ru 0.00 -2.01 -6.21; Ru 0.00 -2.37 6.16; Ru -1.35 0.24 -6.56; Ru 1.35 0.24 -6.56; Ru -1.35 2.50 6.16; Ru 1.35 2.50 6.16; Ru -1.35 2.86 -6.21; Ru 1.35 2.86 -6.21; Ru -2.70 -2.01 -6.21; Ru 2.71 -2.01 -6.21; Ru 2.71 -2.37 6.17; Ru -2.71 -2.37 6.17; Ru -4.05 0.24 -6.56; Ru 4.06 0.24 -6.56; Ru 5.41 0.25 5.84; Ru -5.41 0.25 5.84; Ru 0.00 -4.63 -6.56; Ru 1.35 -0.88 7.88; Ru -1.35 -0.88 7.88; Ru 0.00 1.37 8.23; Ru 0.00 1.73 -8.27; Ru 0.00 -0.89 -8.60; Ru -2.70 1.37 8.23; Ru 2.70 1.36 8.23; Ru 0.00 3.99 7.88; Ru -2.70 1.73 -8.27; Ru 2.71 1.73 -8.27; Ru 4.06 -0.88 7.88; Ru -4.06 -0.88 7.88; Ru -1.35 -3.14 -8.27; Ru 1.35 -3.14 -8.27; Ru -1.35 -3.50 8.23; Ru 1.35 -3.50 8.23; Ru -2.70 -0.89 -8.60; Ru 2.71 -0.89 -8.60; Ru 0.00 -2.00 9.93; Ru -5.41 -0.89 -8.60; Ru 5.41 -0.89 -8.60; Ru -1.35 0.24 10.28; Ru 1.35 0.24 10.28; Ru -1.35 0.60 -10.29; Ru 1.35 0.60 -10.29; Ru -1.35 2.86 9.93; Ru 1.35 2.86 9.93; Ru -2.70 -2.00 9.93; Ru 2.71 -2.00 9.93; Ru -1.35 -1.98 -10.68; Ru 1.36 -1.98 -10.68; Ru -4.05 0.24 10.28; Ru 4.06 0.24 10.28; Ru 0.00 2.89 -10.68; Ru -4.05 0.60 -10.29; Ru 4.06 0.60 -10.29; Ru 0.00 -4.26 -10.29; Ru 0.00 -4.62 10.28; Ru -2.70 2.89 -10.68; Ru 2.71 2.89 -10.68; Ru 0.00 1.73 12.00; Ru 0.00 -0.89 12.32; Ru -2.70 1.73 12.00; Ru 2.71 1.73 12.00; Ru -1.35 -3.14 12.00; Ru 1.35 -3.14 12.00; Ru 0.00 -0.55 -12.57; Ru -2.70 -0.89 12.32; Ru 2.71 -0.89 12.32; Ru -1.35 1.69 -12.57; Ru 1.36 1.69 -12.57; Ru -2.70 -0.55 -12.57; Ru 2.71 -0.55 -12.57; Ru 0.00 -3.17 -12.57; Ru -4.05 1.69 -12.57; Ru 4.06 1.69 -12.57; Ru -5.41 -0.89 12.32; Ru 5.41 -0.89 12.32; Ru -5.40 -0.55 -12.57; Ru 5.41 -0.55 -12.57; Ru -1.35 0.60 14.02; Ru 1.35 0.60 14.02; Ru -4.05 0.60 14.02; Ru 4.06 0.60 14.02; Ru -1.35 -1.98 14.41; Ru 1.36 -1.98 14.41; Ru 0.00 -4.26 14.02; Ru 0.00 2.89 14.41; Ru -2.70 2.89 14.41; Ru 2.71 2.89 14.41"}, "run_times": ["relaxations with the learned potential PET-MAD, which propose the guest's sites, 3 runs (96 to 140 atoms): 67 to 193 s each on 16 vCPUs (AMD EPYC, Intel Xeon).", "r²SCAN relaxation, 5 runs (96 to 140 atoms): 80 to 237 s each on 8 vCPUs (AMD EPYC).", "r²SCAN single point, with a search for lower electronic states, in the DFT code, 3 runs (96 to 97 atoms): 664 to 956 s each on 8 vCPUs (AMD EPYC).", "PBEsol stresses of the perfect crystal, for its lattice, in the DFT code (2 atoms): 13 s on 16 vCPUs (AMD EPYC).", "PBEsol single point, with a search for lower electronic states, in the DFT code, 2 runs (96 to 97 atoms): 562 to 578 s each on 8 vCPUs (AMD EPYC).", "RPBE stresses of the perfect crystal, for its lattice, in the DFT code (2 atoms): 13 s on 16 vCPUs (AMD EPYC).", "RPBE single point, with a search for lower electronic states, in the DFT code, 2 runs (96 to 97 atoms): 537 to 588 s each on 8 vCPUs (AMD EPYC, Intel Xeon).", "r²SCAN relaxation, 6 runs (140 to 141 atoms): 12 to 34 s each on one H100.", "r²SCAN relaxation, 8 runs (140 to 141 atoms): 11 to 48 s each on one H200.", "r²SCAN single point, with a search for lower electronic states, in the DFT code, 5 runs (140 to 141 atoms): 51 to 98 s each on one H100.", "r²SCAN single point, with a search for lower electronic states, in the DFT code, 5 runs (140 to 141 atoms): 49 to 90 s each on one H200.", "PBEsol single point, with a search for lower electronic states, in the DFT code, 2 runs (140 to 141 atoms): 25 to 26 s each on one H100.", "RPBE single point, with a search for lower electronic states, in the DFT code, 4 runs (140 to 141 atoms): 31 to 46 s each on one H100.", "r²SCAN relaxation (140 atoms): 265 s on 16 vCPUs (AMD EPYC).", "PBEsol single point, with a search for lower electronic states, in the DFT code, 2 runs (140 to 141 atoms): 40 to 42 s each on one H200."]}